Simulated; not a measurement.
{"series": "Pairs of an interstitial C with a defect between the sites in diamond, at the charge -1", "what_changes": "the partner", "about": "These values are gathered from the members' own records, and the series may have further members that aren't given here. A pair of members is compared in the methods that have both. The methods disagree on it if two put it in opposite orders, each by more than any stated margin, and it's otherwise too close to tell if one is within that margin. Signs are counted likewise. A percentage is null where the mean size is within the margin. Agreement between methods doesn't show that they're right.", "quantities": [{"quantity": "the relaxation volume with the Fermi level tied to the valence band's edge, in Å³", "methods_and_checks": ["Plane-wave PAW DFT, from supercells' stresses, with each method on its own lattice. Against measurements, and as a share of their mean size, HSE06 missed the volumes of 12 dopants in Si, Ge, GaAs and diamond by 20% on average, the pressure shifts of 16 levels in Si, Ge, GaAs and InP by 19%, and the traceless dipoles of 6 defects in Si and diamond by 26%, with every clear sign right. Most of those levels' shifts are largely the band's own. No other host was checked, and so no oxide or nitride."], "members": [{"member": "an interstitial C", "HSE06": 20.7, "DD-r²SCAN": 20.9, "r²SCAN": 21.3}, {"member": "an interstitial H", "HSE06": 12.8, "DD-r²SCAN": 13.0, "r²SCAN": 13.3}], "agreement": {"margin": 0.7, "all methods": {"on_each_member's_sign": {"agree": 2, "disagree": 0}, "on_each_pair's_order": {"agree": 1, "disagree": 0}}, "DD-r²SCAN against HSE06": {"on_each_member's_sign": {"agree": 2, "disagree": 0}, "on_each_pair's_order": {"agree": 1, "disagree": 0}, "mean_difference": 0.2, "mean_absolute_difference_as_percent_of_the_mean_size": 1.2, "mean_absolute_difference_in_changes_between_members_as_percent_of_their_mean_size": 0.0}, "r²SCAN against HSE06": {"on_each_member's_sign": {"agree": 2, "disagree": 0}, "on_each_pair's_order": {"agree": 1, "disagree": 0}, "mean_difference": 0.55, "mean_absolute_difference_as_percent_of_the_mean_size": 3.3, "mean_absolute_difference_in_changes_between_members_as_percent_of_their_mean_size": 1.3}}}]}